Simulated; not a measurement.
{"formula": "BaVF7", "space_group": "P2_1/m", "property": "band gap", "method": {"name": "HSE06, without phonons or spin–orbit coupling, but for the values that name the coupling", "program": "dft", "known_error": "We have no test on such crystals, and in our tests on other compounds of early transition metals HSE06 was usually wider than the measured gap, mostly an edge of absorption, by 0.4 to 1.0 eV."}, "notes": ["Coordinates of k are in the reciprocal axes of the conventional cell."], "structure": {"cell": {"a": 4.858, "b": 7.386, "c": 6.846, "beta": 94.19}, "sites": [["Ba", "2e", 0.0366, 0.25, 0.3138], ["V", "2e", 0.4503, 0.25, 0.7842], ["F", "2e", 0.1606, 0.25, 0.9338], ["F", "2e", 0.5684, 0.25, 0.5229], ["F", "2e", 0.6094, 0.25, 0.0417], ["F", "4f", 0.1988, 0.082, 0.6503], ["F", "4f", 0.342, 0.5512, 0.2097]], "relaxed_in": "r²SCAN", "starting_structure": "a guess, made by putting other elements into a known structure and scaling its cell"}, "values": {"band_gap_eV": 4.3, "gap_type": "indirect", "valence_top_at": "Γ", "conduction_bottom_at": "zone-boundary point k = (0, 0, 0.5)", "least_direct_gap_eV": 4.35, "least_direct_gap_at": "Γ", "band_gap_with_spin_orbit_eV": 4.3}, "ground_state": {"method": "r²SCAN", "program": "dft", "energy_above_hull_meV_per_atom": 46, "band_gap_eV": 2.73, "magnetic_order": "none"}, "notes_on_the_results": {"notes": ["Spin–orbit coupling doesn't change the gap in r²SCAN on this structure, and so is taken not to change HSE06's."]}, "run_times": {"this_property": ["HSE06 single point with band energies (18 atoms, 45 k-points, bands at 8 k-points): 22 s on 16 vCPUs (AMD EPYC).", "r²SCAN+SOC single point with band energies (18 atoms, 45 k-points, with a search for the band edges over many further k-points): 15 s on 16 vCPUs (AMD EPYC).", "Together these used 9.9 vCPU-minutes.", "Of these, the runs added for a study of the band edges with spin–orbit coupling (methods run: r²SCAN+SOC) used 4.0 vCPU-minutes.", "A calculation may also rest on runs that weren't added for it."]}}